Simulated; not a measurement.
{"formula": "Ba4Ru3TaO12", "space_group": "R-3m", "property": "magnetic ground state among collinear orders", "method": {"name": "r²SCAN", "program": "dft", "known_error": "On insulators without a U in our tests, it told rightly whether a magnet has a net moment or is an antiferromagnet in 124 of 135, missed measured ordered moments by 0.4 μB on average, and gave an order to 9 of 22 that really have none. Its competing phases and elements may have used any of our builds. Put on one zero, their energies agreed within 0.13 meV per atom in nine of ten, but about one magnetic run in fifty ended in another state."}, "notes": ["The moments are spins alone, and a site's is that within a sphere whose radius is about 0.4 of its atom's shortest bond. That holds only a third to three quarters of a 4d or 5d ion's spin.", "A label such as Ru1 counts that element's sites, in the structure's order.", "The values with spin–orbit coupling rest on a further run, with no atom moved and the spins started along c. All the others leave it out.", "The magnetic orders were compared without spin–orbit coupling, which is strong on Ru, and can change which is lowest."], "caution": "Some of these results are doubtful; see the notes after them.", "structure": {"cell": {"a": 5.77, "c": 28.692}, "sites": [["Ba", "6c", 0, 0, 0.2138], ["Ba", "6c", 0, 0, 0.371], ["Ru", "3a", 0, 0, 0], ["Ru", "6c", 0, 0, 0.0878], ["Ta", "3b", 0, 0, 0.5], ["O", "18h", 0.1561, 0.8439, 0.9558], ["O", "18h", 0.1636, 0.8364, 0.5393]], "relaxed_in": "r²SCAN", "starting_structure": "a guess, made by putting other elements into another crystal's structure, and relaxing or resizing it with learned potentials"}, "values": {"magnetic_order": "antiferromagnetic", "kind_of_order_is_decided_in_this_method": true, "net_moment_μB_per_formula_unit": 0.0, "site_moments_μB": {"Ru1": [0.44, -0.44], "Ru2": [0.78, -0.78, 0.73, -0.73], "O1": [0.11, -0.11, 0.02, -0.02], "O2": [0.03, -0.03]}, "with_spin_orbit": {"sizes_of_spin_moments_μB": {"Ru": {"from": 0.43, "to": 0.78}}}, "without_it_on_the_same_k_points": {"sizes_of_spin_moments_μB": {"Ru": {"from": 0.44, "to": 0.78}}}, "list_of_orders": [{"order": "spins opposed in half of the Ru1–Ru2 pairs at 2.51 Å and none of the Ru2–Ru2 pairs at 5.61 Å", "energy_meV_per_magnetic_atom": -2.4}, {"order": "parallel spins", "energy_meV_per_magnetic_atom": 0}, {"order": "spins opposed in none of the Ru1–Ru2 pairs at 2.51 Å and 1/3 of the Ru2–Ru2 pairs at 5.61 Å (0.5 μB on Ru)", "energy_meV_per_magnetic_atom": 3.0}, {"order": "the ground state's order (spins opposed in half of the Ru1–Ru2 pairs at 2.51 Å and 2/3 of the Ru2–Ru2 pairs at 5.61 Å)", "energy_meV_per_magnetic_atom": 6.8}]}, "ground_state": {"method": "r²SCAN", "program": "dft", "energy_above_hull_meV_per_atom": 0}, "notes_on_the_results": {"notes": ["By their coarse meshes of k-points, the list's energies can be several meV off.", "Spins are opposed in half of the Ru1–Ru2 pairs at 2.52 Å.", "This is the lowest state found from 17 collinear starts. The list's distances and energies, per Ru, are from rougher runs with fewer k-points, on the structure relaxed from parallel spins. With the two compared states relaxed and with the full k-points, this state lies 12.2 meV per Ru below parallel spins. The order that is lowest in the list has no final run to set against this one, so the pattern of the opposed spins is in doubt. The list leaves out further states, from +7.8 up.", "In its magnetic order, a distortion strains the crystal by up to 0.6% and shifts atoms by up to 0.02 Å, which is averaged out in the structure that is given. Before that averaging, half of Ru2 has 6 O at 1.98 to 2.05 Å and half has 6 O (1 at 1.97, 3 at 2.02 and 2 at 2.05 Å); Ru1 has 6 O at 2.00 to 2.03 Å.", "The ground state's band edges weren't searched for again with spin–orbit coupling, so its gap with that may be too wide.", "Without a U, the gap in r²SCAN of a compound with moments on an open d shell can be several times too narrow."]}}